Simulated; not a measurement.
{"formula": "YAg6O8Cl", "space_group": "Fm-3m", "property": "plasma frequency and Fermi velocity", "method": {"name": "r²SCAN", "program": "The DFT code and BoltzTraP2 26.3.1", "known_error": "In our tests on 28 metals, its plasma frequencies missed the measured ones by 13% in the median and were mostly too high, most of all in the magnets Fe and FeSn, at 1.7 and 2.6 times the measured."}, "notes": ["BoltzTraP2 interpolated the bands from 220 irreducible k-points. The sums over the Fermi surface are at 300 K, without spin–orbit coupling. The plasma frequency is Drude's, unscreened. All electrons are taken to have one mean free path λ, which isn't calculated. Correlations that make electrons heavier are left out."], "caution": "The crystal's structure or ground state is in some doubt; see the notes after the results.", "structure": {"cell": {"a": 9.896}, "sites": [["Ag", "24d", 0, 0.25, 0.25], ["Y", "4a", 0, 0, 0], ["Cl", "4b", 0.5, 0.5, 0.5], ["O", "32f", 0.139, 0.139, 0.139]], "relaxed_in": "r²SCAN", "starting_structure": "a guess, made by putting other elements into another crystal's structure, and relaxing or resizing it with learned potentials"}, "values": {"plasma_frequency_eV": 2.22, "rms_fermi_velocity_1e5_m_per_s": 2.18, "resistivity_times_mean_free_path_1e-16_ohm_m2": 22.9}, "ground_state": {"method": "r²SCAN", "program": "dft", "energy_above_hull_meV_per_atom": 0, "magnetic_order": "none"}, "notes_on_the_results": {"notes": ["On their own k-mesh, these sums have 0.60 states per eV and atom at the Fermi level.", "The remaining notes are on the crystal's structure and ground state.", "By the formula's charges, there are holes on its Ag or its anions, which r²SCAN may spread too far. So the real crystal may have moments or a gap, as most other salts with such holes do in our calculations."]}, "run_times": {"this_property": ["r²SCAN single point with band energies (16 atoms, 6×6×6 k-mesh, bands at 20 k-points): 10 s on 4 vCPUs (Intel Xeon).", "r²SCAN single point with band energies, 6 runs (16 atoms, 6×6×6 k-mesh): from 10 s (bands at 45 k-points) to 47 s (bands at 320 k-points) on 16 vCPUs (Intel Xeon), summing to 2.2 min.", "BoltzTraP2, band interpolation and Boltzmann transport, 4 runs (16 atoms, 5 bands): from 3 s (45 irreducible k-points) to 5 s (220 irreducible k-points) on 4 vCPUs (Intel Xeon), summing to 17 s.", "Together these used 36 vCPU-minutes."]}}